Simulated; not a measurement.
{"property": "wetting of a surface by a metal: the energies of its first pseudomorphic layers", "metal": "Re", "substrate": "Rh(110)", "series": ["Whole layers on Rh(110), by the metal", "Whole layers of Re, by the substrate"], "slab": "The slab was cut from the bulk crystal, and its lowest 3 atoms are held. Its cell has 11 atoms.", "method": "Plane-wave PAW DFT, with a dipole correction, a 18×13 k-mesh shifted off Γ and 0.15 eV of Gaussian smearing, from which the energies are extrapolated to none. r²SCAN+rVV10 (cutoff 450 eV) chose the structures. PBEsol (420 eV), rev-vdW-DF2 (420 eV) and RPBE (420 eV) relaxed those again wherever they give a value, with no wider search. Each of these has its own lattice constant. In the DFT code each final energy had a search for lower electronic states with collinear spins, which doesn't try every magnetic order. There is no spin–orbit, zero-point or thermal term, and no vibrations were calculated. The free atom is in each method's lowest state, which needn't be the real atom's.", "search": "Each layer has one atom in the face's smallest cell. It was relaxed from each deep hollow of the best stack so far. The stacks of two and three were also built whole on the clean slab, with each layer in either of its two deepest places, and relaxed. Each method then relaxed the best again from a shifted start with no symmetry, while the other places may be saddles. The buried layer began as the first, with its atom and the substrate's top one swapped. The face's smallest cell allows nothing with a longer period, such as a slightly denser or looser layer, a dislocation, a ripple, or an alloy or antiferromagnetic order within a layer, any of which could lie lower. The clean face is unreconstructed too, which favours wetting where the real one reconstructs.", "definitions": "A layer's energy is the best stack's with it less the best without it, for each atom, over the unstrained bulk metal. If the first is negative, a whole layer is lower than large islands on this bare surface, so the metal wets it in equilibrium. If it's positive, this pseudomorphic layer alone doesn't wet.", "known_errors": "This method missed our own mark against measurements. In r²SCAN+rVV10 the first layer's sign gave the observed growth in 29 of 35 pairs, and wrongly said 'wets' in 1 and 'does not wet' in 5, while guessing that metals alone are wetted gets 29. Most of the latter misses are cobalt's. Real growth needn't be in equilibrium, and no nitride or carbide was among those pairs. On twelve of their own faces, metals' layers, which should be zero, were within 0.04 eV of it (about 1% of their cohesive energies). The smallest cell can hold a layer that isn't stable. ", "doubts": ["Some of these results are doubtful; see the notes after them."], "layers'_energies_over_the_bulk_metal_eV": {"layer 1": {"r²SCAN+rVV10": 0.53, "PBEsol": 0.48, "rev-vdW-DF2": 0.47, "RPBE": 0.55}, "layer 2": {"r²SCAN+rVV10": 0.05, "PBEsol": 0.06, "rev-vdW-DF2": 0.04, "RPBE": 0.06}, "layer 3": {"r²SCAN+rVV10": 0.01, "PBEsol": -0.01, "rev-vdW-DF2": -0.01, "RPBE": -0.03}}, "agreement_on_the_sign": {"layer 1": "all 4 methods agree", "layer 2": "too close to tell, as a value is within 0.04 eV of zero", "layer 3": "too close to tell, as a value is within 0.04 eV of zero"}, "first_layer's_change_of_the_surface_energy_J_per_m2": {"r²SCAN+rVV10": 0.83, "PBEsol": 0.75, "rev-vdW-DF2": 0.74, "RPBE": 0.84}, "first_layer's_binding_against_free_atoms_eV": {"r²SCAN+rVV10": 7.43, "PBEsol": 8.31, "rev-vdW-DF2": 7.61, "RPBE": 6.5}, "first_layer_buried_under_the_substrate's_top_layer_over_lying_on_it_eV": {"r²SCAN+rVV10": -0.86, "PBEsol": -0.86, "rev-vdW-DF2": -0.83, "RPBE": -0.86}, "free_atom's_unpaired_electrons": {"r²SCAN+rVV10": 5.0, "PBEsol": 5.0, "rev-vdW-DF2": 5.0, "RPBE": 5.0}, "bulk_metal_cohesive_energy_eV": {"r²SCAN+rVV10": 7.96, "PBEsol": 8.79, "rev-vdW-DF2": 8.08, "RPBE": 7.04}, "in_r²SCAN+rVV10": {"surface_cell_ang": [[2.679, 0.0], [0.0, 3.788]], "bulk_metal": "hcp, with a = 2.752 Å and c = 4.453 Å", "principal_strains_of_the_layers_percent": {"against fcc (110) at the same volume per atom": [-2.4, -2.4]}, "clean_slab": {"work_function_eV": 4.58}, "with 1 layer": {"neighbours_beneath_from_the_first_layer_up": ["1 Rh at 2.53 Å and 4 Rh at 2.55 Å, and straight above Rh at a depth of 2.53 Å"], "bader_charges_from_the_first_layer_up_e": [0.32], "Hirshfeld_moments_from_the_first_layer_up_muB": [0.0], "top_layer's_d_band_centre_within_-10_to_8_eV_of_the_Fermi_level_eV": -1.09, "work_function_eV": 4.46, "atoms_ang": ["Rh 0.000 0.000 2.000", "Rh 1.339 1.894 3.339", "Rh 0.000 0.000 4.679", "Rh 1.339 1.894 6.029", "Rh 0.000 0.000 7.350", "Rh 1.339 1.894 8.672", "Rh 0.000 0.000 10.030", "Rh 1.339 1.894 11.380", "Rh 0.000 0.000 12.696", "Rh 1.339 1.894 14.061", "Rh 0.000 0.000 15.533", "Re 1.339 1.894 16.591"]}, "with 2 layers": {"neighbours_beneath_from_the_first_layer_up": ["2 Rh at 2.64 Å and 3 Rh at 2.73 Å, and straight above Rh at a depth of 2.73 Å", "2 Re at 2.50 Å, 1 Rh at 2.64 Å and 2 Re at 2.82 Å"], "bader_charges_from_the_first_layer_up_e": [0.27, 0.0], "Hirshfeld_moments_from_the_first_layer_up_muB": [0.0, 0.01], "top_layer's_d_band_centre_within_-10_to_8_eV_of_the_Fermi_level_eV": -0.86, "work_function_eV": 4.75, "atoms_ang": ["Rh 0.000 0.000 2.000", "Rh 1.339 1.894 3.339", "Rh 0.000 0.000 4.679", "Rh 1.339 1.894 6.030", "Rh 0.001 0.000 7.337", "Rh 1.343 1.894 8.684", "Rh 0.003 0.000 10.024", "Rh 1.342 1.894 11.355", "Rh 0.008 0.000 12.720", "Rh 1.348 1.894 14.057", "Rh -0.012 0.000 15.434", "Re 1.420 1.894 16.789", "Re 2.446 3.788 18.061"]}, "with 3 layers": {"neighbours_beneath_from_the_first_layer_up": ["4 Rh at 2.68 Å and 1 Rh at 2.74 Å, and straight above Rh at a depth of 2.74 Å", "4 Re at 2.72 Å and 1 Rh at 2.77 Å, and straight above Rh at a depth of 2.77 Å", "1 Re at 2.59 Å and 4 Re at 2.60 Å, and straight above Re at a depth of 2.59 Å"], "bader_charges_from_the_first_layer_up_e": [0.32, 0.05, -0.08], "Hirshfeld_moments_from_the_first_layer_up_muB": [0.0, 0.0, -0.01], "top_layer's_d_band_centre_within_-10_to_8_eV_of_the_Fermi_level_eV": -0.77, "work_function_eV": 4.71, "atoms_ang": ["Rh 0.000 0.000 2.000", "Rh 1.339 1.894 3.339", "Rh 0.000 0.000 4.679", "Rh 1.339 1.894 6.030", "Rh 0.000 0.000 7.338", "Rh 1.339 1.894 8.686", "Rh 0.000 0.000 10.021", "Rh 1.339 1.894 11.354", "Rh -0.001 0.000 12.716", "Rh 1.338 1.894 14.047", "Rh -0.002 0.000 15.434", "Re 1.336 1.894 16.786", "Re 2.675 3.788 18.201", "Re 4.014 5.682 19.374"]}, "with the buried layer": {"top_atoms_ang": ["Rh 0.000 0.000 12.716", "Rh 1.339 1.894 14.103", "Re 0.000 0.000 15.370", "Rh 1.339 1.894 16.663"]}}, "notes_on_the_results": {"doubts": ["The clean slab is magnetic in r²SCAN+rVV10, which may be an artefact, and the energies there include whatever of that magnetism the metal quenches."]}, "run_times": ["r²SCAN+rVV10 relaxation of a bulk metal in the DFT code, 2 runs (1 to 2 atoms): 9 to 15 s each on 8 vCPUs (AMD EPYC).", "r²SCAN+rVV10 relaxation of a clean slab (11 atoms): 296 s on 16 vCPUs (AMD EPYC).", "r²SCAN+rVV10 relaxation of whole layers, with the search for lower states, in the DFT code, 17 runs (12 to 14 atoms): 304 to 1,808 s each on 8 vCPUs (AMD EPYC, Intel Xeon).", "r²SCAN+rVV10 relaxation of whole layers from a shifted start, with no symmetry, in the DFT code, 5 runs (12 to 14 atoms): 155 to 380 s each on 8 vCPUs (AMD EPYC, AMD EPYC 9755).", "PBEsol relaxation of a bulk metal in the DFT code, 2 runs (1 to 2 atoms): 8 to 9 s each on 8 vCPUs (AMD EPYC).", "PBEsol relaxation of a clean slab (11 atoms): 32 s on 16 vCPUs (AMD EPYC).", "PBEsol relaxation of whole layers, with the search for lower states, in the DFT code, 4 runs (12 to 14 atoms): 93 to 223 s each on 8 vCPUs (AMD EPYC).", "PBEsol relaxation of whole layers from a shifted start, with no symmetry, in the DFT code, 4 runs (12 to 14 atoms): 62 to 129 s each on 8 vCPUs (AMD EPYC).", "rev-vdW-DF2 relaxation of a bulk metal in the DFT code, 2 runs (1 to 2 atoms): 8 to 11 s each on 8 vCPUs (AMD EPYC).", "rev-vdW-DF2 relaxation of a clean slab (11 atoms): 38 s on 16 vCPUs (AMD EPYC).", "rev-vdW-DF2 relaxation of whole layers, with the search for lower states, in the DFT code, 4 runs (12 to 14 atoms): 125 to 216 s each on 8 vCPUs (AMD EPYC).", "rev-vdW-DF2 relaxation of whole layers from a shifted start, with no symmetry, in the DFT code, 4 runs (12 to 14 atoms): 63 to 162 s each on 8 vCPUs (AMD EPYC, Intel Xeon).", "RPBE relaxation of a bulk metal in the DFT code, 2 runs (1 to 2 atoms): 8 s each on 8 vCPUs (AMD EPYC).", "RPBE relaxation of a clean slab (11 atoms): 40 s on 16 vCPUs (AMD EPYC).", "RPBE relaxation of whole layers, with the search for lower states, in the DFT code, 4 runs (12 to 14 atoms): 110 to 224 s each on 8 vCPUs (AMD EPYC).", "RPBE relaxation of whole layers from a shifted start, with no symmetry, in the DFT code, 4 runs (12 to 14 atoms): 83 to 140 s each on 8 vCPUs (AMD EPYC).", "r²SCAN+rVV10 single point of a clean slab, with the search for lower states, in the DFT code (11 atoms): 188 s on 16 vCPUs (AMD EPYC).", "r²SCAN+rVV10 states of a free atom in the DFT code (1 atoms): 34 s on 8 vCPUs (AMD EPYC).", "PBEsol single point of a clean slab, with the search for lower states, in the DFT code (11 atoms): 56 s on 16 vCPUs (AMD EPYC).", "PBEsol states of a free atom in the DFT code (1 atoms): 11 s on 8 vCPUs (AMD EPYC).", "rev-vdW-DF2 single point of a clean slab, with the search for lower states, in the DFT code (11 atoms): 64 s on 16 vCPUs (AMD EPYC).", "rev-vdW-DF2 states of a free atom in the DFT code (1 atoms): 17 s on 8 vCPUs (AMD EPYC).", "RPBE single point of a clean slab, with the search for lower states, in the DFT code (11 atoms): 69 s on 16 vCPUs (AMD EPYC).", "RPBE states of a free atom in the DFT code (1 atoms): 10 s on 8 vCPUs (AMD EPYC)."]}